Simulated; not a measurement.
{"material": "I4₁md NbAs(101) on Fm-3m SnF₃(110)", "family": "metals on semiconductors and insulators", "design": {"substrate": "SnF3", "film": "NbAs", "fit": 1}, "method": "One abrupt interface between two stoichiometric slabs in vacuum, at 0 K, with the film strained to the substrate. Indices are on the axes of each space group's standard setting. Each crystal was relaxed beforehand in r²SCAN+rVV10 in VASP. The learned potential PET-MAD ranked its faces and endings, and with D3 chose the arrangement, and but for magnetic metals and some other magnets set the film's thinning and inner displacements and each slab's far face, which DFT holds as they are. r²SCAN+rVV10 in our DFT code (PAW, 480 eV, dipole correction) relaxed up to 6 Å on each side of the interface, and the same atoms of each slab alone, for up to three pairs of endings. The values are those of the pair with the highest work of separation less the cost of its two cuts, which is the potential's less what the bare slabs gain in DFT. Band edges are those of the unstrained bulk crystals in HSE06, plus any spin–orbit shift from r²SCAN in VASP, lined up by the atoms' potentials in each slab's middle, and followed to the interface along any field there.", "check_against_measurements": {"summary": "The barriers were compared with published measurements on 249 pairs, whatever face was measured and with a pair's two barriers related by its measured gap, and were 0.45 eV off for electrons and 0.53 for holes (root mean square), with the largest misses on wide gaps. Their differences between two substrates under one metal beat predicting none, though for electrons only narrowly without the gaps of over 5 eV, but those between two metals on one substrate didn't: they were 0.44 eV off against 0.38, though 70% of those measured at 0.2 eV or more had the right sign. The works were compared with those of 62 pairs, mostly from liquid drops on ceramics or glass and then raised by 28% (the median by which the solid metals' calculated surface energies exceed their liquids' measured surface tensions), and were 0.76 J/m² too high on average, most of all on nitrides, SiC and diamond, and their differences were worse than predicting none (1.04 against 0.54 J/m²). The dipole is unchecked. Where two metals' barriers were calculated to differ by 0.65 eV or more, the measured difference was typically a third of that, so a ranking of metals is the calculation's, and may not hold in real contacts. The 25 electron barriers that were calculated at 0.6 eV or less, with 1.5 eV or more for holes, were 0.5 eV too low on average. About a fifth of the library was added after this comparison: most of its magnets, ordered alloys and semimetals, every crystal of over 24 atoms, and those with Pr, Nd or a noble gas. Eleven electron barriers with those metals, seven of them Cr's, were then 0.77 eV off, or 0.43 without Cr on BN, which was 2.2 eV too low. Three more were stopped unfinished.", "properties": {"electron barrier": {"bar": "missed, with an error in a change of substrate of 0.63 eV, against a bar of 0.40 and 1.31 for predicting no change", "least_change_taken_as_resolved": "0.65 eV"}, "hole barrier": {"bar": "missed, with an error in a change of substrate of 0.80 eV, against a bar of 0.40 and 1.71 for predicting no change", "least_change_taken_as_resolved": "0.8 eV"}}, "failed": {"a barrier's change between two metals on one substrate": "an error of 0.44 eV, against a bar of 0.40 and 0.38 for predicting no change", "work of separation": "an error in a change of 1.04 J/m², against a bar of 0.45 and 0.54 for predicting no change"}}, "known_limit": "Against measurements of liquid metals on crystals with a gap, this method's works of separation did worse than predicting no change. They are those of ideal, clean faces, and can be many times the measured ones, above all on diamond, SiC and nitrides. Our DFT code often warns that a k-mesh, which is shifted off Γ, lacks the crystal's symmetry. For 107 bulk crystals with that warning, the HSE06 gaps were within 0.1 eV of VASP's. Its effect on the slabs is untested.", "warnings": ["Nothing tests how far the two crystals would react in time, or whether this interface could be grown. Other faces, endings or oxygen contents can give very different values."], "caution": "Some of these results are doubtful; see the notes after them.", "substrate": {"formula": "SnF3", "space_group": "Fm-3m", "lattice_lengths_A": [8.683, 8.683, 8.683], "face": "(110)", "cells_in_the_ending": 1, "outer_planes_before_relaxing": "F₂, Sn₂F₂ at 1.7 Å (the cut goes through a plane of F₄, and leaves it partly filled, with F₂)", "on_the_relaxed_bare_face": "each element's outermost atom lies at a depth of 0.0 Å for F and 0.9 Å for Sn", "hse06_gap_eV": 3.97, "r2scan_rvv10_gap_without_spin_orbit_coupling_eV": 3.2, "spin_orbit_coupling_included": true, "bare_ionisation_energy_eV": 8.15, "bare_electron_affinity_eV": 4.17}, "film": {"formula": "NbAs", "space_group": "I4_1md", "lattice_lengths_A": [3.454, 3.454, 11.718], "face": "(101)", "cells_in_the_ending": 1, "outer_planes_before_relaxing": "As, Nb at 0.6 Å, Nb at 1.4 Å, As at 2.5 Å", "on_the_relaxed_bare_face": "each element's outermost atom lies at a depth of 0.0 Å for As and 0.6 Å for Nb", "note": "The lattice lengths are the unstrained crystal's, and the bare levels the strained film's.", "bare_work_function_eV": 4.48}, "fit": "5 cells of NbAs(101) on 2 of SnF₃(110), with [15-1] along [1-1-2], in 106.6 Å² and 176 atoms; the film is strained by +0.6% and +0.5% in the plane and −0.3% along its normal", "values": {"electron_barrier_eV": 1.1, "hole_barrier_eV": 2.87, "work_of_separation_J_per_m2": 1.54, "shortest_distance_across_A": 2.02, "interface_dipole_eV": -0.79}, "standard_errors": {}, "definitions": {"electron_barrier_eV": "The substrate's conduction edge less the Fermi level.", "hole_barrier_eV": "The Fermi level less the substrate's valence edge.", "work_of_separation_J_per_m2": "The energy to part the interface into two relaxed slabs, with the film still strained.", "shortest_distance_across_A": "The shortest distance between an atom of the substrate and one of the film.", "interface_dipole_eV": "How far joining raises the film's levels against the substrate's, from where a common vacuum level puts them."}, "search": ["the learned potential PET-MAD, with D3's dispersion, relaxed 32 placings of 2 pairs of endings, and has a work of separation of 1.60 J/m² for this one", "SnF₃ ends, before relaxing and in one cell of its face, in F₂, Sn₂F₂ at 1.7 Å (the cut goes through a plane of F₄, and leaves it partly filled, with F₂)", "NbAs ends, before relaxing and in one cell of its face, in As, Nb at 0.6 Å, Nb at 1.4 Å, As at 2.5 Å"], "other_endings": ["in the same DFT with NbAs ending in As, As at 0.8 Å, Nb at 1.4 Å, Nb at 2.2 Å, which ranks 1.40 J/m² behind: electron barrier 2.29 eV, hole barrier 1.68 eV, dipole −1.11 eV and work of separation 0.31 J/m², with a bare work function of 5.35 eV for NbAs and As–F nearest across (its joined cell's furthest atom, of F, moved 1.92 Å; less sure, for a rearranged joined cell and a rearranged bare slab)"], "bonding": "shortest distance across 2.02 Å (Nb–F, the film's atom first); contacts within 1.17 times their covalent radii and 0.7 Å of both atoms' shortest: Nb–F 12.2 per nm² at 2.02–2.46 Å, Nb–Sn 1.9 per nm² at 2.94–3.04 Å", "structure": {"cell_A": [[6.14, 8.683, 0.0], [-6.14, 8.683, 0.0], [0.0, 0.0, 44.8]], "symbols": "F F Sn Sn F F F F F F Sn Sn F F F F F F Sn Sn F F F F F F Sn Sn F F F F F F Sn Sn F F F F F F Sn Sn F F F F F F Sn Sn F F F F F F Sn Sn F F F F F F Sn Sn F F F F F F Sn Sn F F F F F F Sn Sn F F F F F F Sn Sn F F F F As Nb Nb As As Nb Nb As As Nb Nb As As Nb Nb As As Nb Nb As As Nb Nb As As Nb Nb As As Nb Nb As As Nb Nb As As Nb Nb As As Nb Nb As As Nb Nb As As Nb Nb As As Nb Nb As As Nb Nb As As Nb Nb As As Nb Nb As As Nb Nb As As Nb Nb As As Nb Nb As", "substrate_atoms": 96, "positions_from_the_learned_potential_A": [[-4.55, 8.79, 7.06], [-1.6, 8.79, 7.04], [-3.07, 12.77, 7.96], [-3.07, 8.51, 8.23], [-3.05, 10.41, 8.85], [3.07, 6.51, 8.09], [-1.42, 13.03, 9.15], [1.82, 4.38, 9.56], [-1.59, 8.11, 9.7], [-4.53, 8.11, 9.71], [0.0, 17.07, 10.94], [0.03, 12.75, 10.91], [-0.0, 15.13, 11.17], [0.01, 10.26, 10.42], [-4.74, 8.68, 12.33], [-1.4, 8.68, 12.33], [1.67, 4.34, 12.59], [-1.67, 13.02, 12.59], [3.07, 4.34, 14.0], [-3.07, 8.68, 14.0], [-3.07, 11.04, 14.0], [3.07, 6.32, 14.0], [-1.67, 13.02, 15.4], [1.67, 4.34, 15.4], [-1.4, 8.68, 15.66], [-4.74, 8.68, 15.66], [0.0, 0.0, 17.07], [0.0, 4.34, 17.07], [-0.0, 6.7, 17.07], [0.0, 1.98, 17.07], [-4.74, 8.68, 18.47], [-1.4, 8.68, 18.47], [1.67, 4.34, 18.73], [-1.67, 13.02, 18.73], [3.06, 4.49, 20.11], [-3.11, 8.81, 20.14], [-3.07, 11.25, 20.46], [3.04, 6.45, 20.0], [-1.63, 13.35, 21.51], [1.68, 4.66, 21.58], [-1.85, 8.58, 22.01], [-4.7, 8.77, 21.78], [0.18, 0.7, 23.23], [-0.05, 4.62, 22.93], [-0.07, 6.63, 22.19], [0.06, 2.59, 22.21], [1.46, 6.67, 25.07], [1.45, 3.22, 25.09], [1.59, 8.79, 7.06], [4.54, 8.79, 7.04], [3.07, 12.77, 7.96], [3.07, 8.51, 8.23], [3.08, 10.41, 8.85], [-3.07, 6.51, 8.09], [-1.42, 4.35, 9.15], [1.82, 13.06, 9.56], [4.55, 8.11, 9.7], [1.61, 8.11, 9.71], [0.0, 8.39, 10.94], [0.03, 4.06, 10.91], [-0.0, 6.45, 11.17], [0.01, 1.58, 10.42], [1.4, 8.68, 12.33], [4.74, 8.68, 12.33], [1.67, 13.02, 12.59], [-1.67, 4.34, 12.59], [3.07, 13.02, 14.0], [3.07, 8.68, 14.0], [3.07, 11.04, 14.0], [-3.07, 6.32, 14.0], [-1.67, 4.34, 15.4], [1.67, 13.02, 15.4], [4.74, 8.68, 15.66], [1.4, 8.68, 15.66], [0.0, 8.68, 17.07], [0.0, 13.02, 17.07], [0.0, 15.38, 17.07], [0.0, 10.67, 17.07], [1.4, 8.68, 18.47], [4.74, 8.68, 18.47], [1.67, 13.02, 18.73], [-1.67, 4.34, 18.73], [-3.07, 4.46, 20.11], [3.11, 8.8, 20.2], [3.09, 11.2, 20.35], [-3.07, 6.43, 20.08], [-1.7, 4.58, 21.61], [1.63, 13.21, 21.51], [4.81, 8.79, 22.05], [1.34, 8.75, 21.59], [-0.12, 8.6, 23.0], [-0.08, 12.7, 22.9], [0.58, 15.73, 23.98], [-0.26, 10.7, 22.28], [1.46, 10.38, 25.08], [1.48, 13.45, 25.09], [-2.26, 6.73, 37.76], [-0.1, 6.72, 36.49], [-2.74, 4.99, 35.81], [1.45, 4.99, 35.29], [-1.38, 6.72, 34.35], [1.03, 6.72, 33.31], [-1.81, 4.99, 32.46], [2.44, 4.99, 31.92], [-0.39, 6.73, 31.09], [2.01, 6.73, 30.0], [-0.84, 5.0, 29.19], [-2.73, 6.71, 28.61], [0.56, 6.73, 27.82], [-3.16, 4.98, 26.7], [0.14, 4.99, 25.93], [-1.77, 6.73, 25.29], [-2.26, 10.2, 37.76], [-0.1, 10.19, 36.49], [-2.74, 8.46, 35.81], [1.45, 8.46, 35.29], [-1.38, 10.2, 34.35], [1.03, 10.2, 33.31], [-1.81, 8.46, 32.46], [2.44, 8.46, 31.92], [-0.39, 10.2, 31.09], [2.01, 10.2, 30.01], [-0.86, 8.46, 29.18], [-2.72, 10.21, 28.63], [0.58, 10.16, 27.84], [-3.08, 8.47, 26.72], [0.16, 8.46, 25.91], [-1.75, 10.23, 25.31], [-2.26, 13.67, 37.76], [-0.1, 13.67, 36.49], [-2.74, 11.94, 35.81], [1.45, 11.93, 35.29], [-1.38, 13.67, 34.35], [1.03, 13.67, 33.31], [-1.81, 11.93, 32.46], [2.44, 11.93, 31.92], [-0.39, 13.67, 31.09], [2.01, 13.67, 30.01], [-0.83, 11.94, 29.17], [3.43, 4.99, 28.61], [0.58, 13.7, 27.84], [-3.18, 11.91, 26.72], [0.14, 11.92, 26.02], [-1.8, 13.63, 25.3], [3.88, 8.46, 37.76], [-0.1, 17.14, 36.49], [3.4, 6.73, 35.81], [-4.69, 6.72, 35.29], [4.76, 8.46, 34.35], [-5.11, 8.46, 33.31], [4.33, 6.72, 32.46], [-3.7, 6.72, 31.92], [5.75, 8.46, 31.09], [-4.14, 8.46, 29.99], [-0.83, 15.42, 29.19], [3.43, 8.46, 28.61], [-5.53, 8.45, 27.75], [2.96, 6.72, 26.71], [0.04, 15.4, 25.89], [4.33, 8.49, 25.37], [-2.26, 3.26, 37.76], [-0.1, 3.25, 36.49], [3.4, 10.2, 35.81], [-4.69, 10.2, 35.29], [-1.38, 3.25, 34.35], [1.03, 3.25, 33.31], [4.33, 10.2, 32.46], [-3.7, 10.2, 31.92], [-0.39, 3.25, 31.09], [2.01, 3.26, 30.01], [-0.82, 1.51, 29.17], [3.43, 11.94, 28.62], [0.58, 3.28, 27.85], [2.97, 10.22, 26.72], [0.11, 1.56, 25.98], [-1.78, 3.26, 25.27]], "relaxed_positions_A": [[-4.55, 8.79, 7.06], [-1.6, 8.79, 7.04], [-3.07, 12.77, 7.96], [-3.07, 8.51, 8.23], [-3.05, 10.41, 8.85], [3.07, 6.51, 8.09], [-1.42, 13.03, 9.15], [1.82, 4.38, 9.56], [-1.59, 8.11, 9.7], [-4.53, 8.11, 9.71], [0.0, 17.07, 10.94], [0.03, 12.75, 10.91], [-0.0, 15.13, 11.17], [0.01, 10.26, 10.42], [-4.74, 8.68, 12.33], [-1.4, 8.68, 12.33], [1.67, 4.34, 12.59], [-1.67, 13.02, 12.59], [3.07, 4.34, 14.0], [-3.07, 8.68, 14.0], [-3.07, 11.04, 14.0], [3.07, 6.32, 14.0], [-1.67, 13.02, 15.4], [1.67, 4.34, 15.4], [-1.4, 8.68, 15.66], [-4.74, 8.68, 15.66], [0.0, 0.0, 17.07], [0.0, 4.34, 17.07], [0.0, 6.7, 17.07], [0.0, 1.98, 17.07], [-4.74, 8.68, 18.47], [-1.4, 8.68, 18.47], [1.67, 4.34, 18.73], [-1.67, 13.02, 18.73], [3.08, 4.48, 20.11], [-3.11, 8.79, 20.18], [-3.08, 11.24, 20.44], [3.1, 6.43, 19.98], [-1.57, 13.28, 21.48], [1.74, 4.68, 21.58], [-1.86, 8.5, 22.0], [-4.71, 8.72, 21.78], [0.19, 0.7, 23.23], [-0.01, 4.61, 22.89], [-0.05, 6.6, 22.06], [0.12, 2.59, 22.14], [1.34, 6.66, 25.09], [1.31, 3.29, 25.11], [1.59, 8.79, 7.06], [4.54, 8.79, 7.04], [3.07, 12.77, 7.96], [3.07, 8.51, 8.23], [3.08, 10.41, 8.85], [-3.07, 6.51, 8.09], [-1.42, 4.35, 9.15], [1.82, 13.06, 9.56], [4.55, 8.11, 9.7], [1.61, 8.11, 9.71], [0.0, 8.39, 10.94], [0.03, 4.06, 10.91], [-0.0, 6.45, 11.17], [0.01, 1.58, 10.42], [1.4, 8.68, 12.33], [4.74, 8.68, 12.33], [1.67, 13.02, 12.59], [-1.67, 4.34, 12.59], [3.07, 13.02, 14.0], [3.07, 8.68, 14.0], [3.07, 11.04, 14.0], [-3.07, 6.32, 14.0], [-1.67, 4.34, 15.4], [1.67, 13.02, 15.4], [4.74, 8.68, 15.66], [1.4, 8.68, 15.66], [0.0, 8.68, 17.07], [0.0, 13.02, 17.07], [0.0, 15.38, 17.07], [0.0, 10.67, 17.07], [1.4, 8.68, 18.47], [4.74, 8.68, 18.47], [1.67, 13.02, 18.73], [-1.67, 4.34, 18.73], [-3.08, 4.45, 20.12], [3.13, 8.79, 20.18], [3.07, 11.18, 20.31], [-3.08, 6.42, 20.07], [-1.69, 4.53, 21.58], [1.6, 13.18, 21.48], [4.86, 8.8, 22.01], [1.31, 8.73, 21.43], [-0.07, 8.55, 22.93], [-0.08, 12.55, 22.87], [0.51, 15.8, 24.02], [-0.31, 10.66, 22.08], [1.34, 10.38, 25.09], [1.33, 13.53, 25.12], [-2.3, 6.75, 37.81], [-0.15, 6.74, 36.54], [-2.78, 5.01, 35.86], [1.41, 5.0, 35.34], [-1.43, 6.74, 34.4], [0.98, 6.74, 33.36], [-1.85, 5.01, 32.52], [2.39, 5.0, 31.98], [-0.43, 6.74, 31.14], [1.96, 6.74, 30.05], [-0.9, 5.02, 29.24], [-2.79, 6.73, 28.67], [0.51, 6.75, 27.88], [-3.24, 5.0, 26.76], [0.01, 5.02, 26.01], [-1.86, 6.75, 25.34], [-2.3, 10.22, 37.81], [-0.15, 10.21, 36.54], [-2.78, 8.48, 35.86], [1.41, 8.48, 35.34], [-1.43, 10.22, 34.4], [0.98, 10.21, 33.36], [-1.85, 8.48, 32.52], [2.39, 8.48, 31.98], [-0.43, 10.22, 31.14], [1.96, 10.21, 30.05], [-0.91, 8.47, 29.23], [-2.78, 10.22, 28.68], [0.51, 10.18, 27.89], [-3.13, 8.5, 26.77], [0.06, 8.48, 25.97], [-1.85, 10.24, 25.34], [-2.3, 13.69, 37.81], [-0.15, 13.68, 36.54], [-2.78, 11.95, 35.86], [1.41, 11.95, 35.34], [-1.43, 13.69, 34.4], [0.98, 13.69, 33.36], [-1.85, 11.95, 32.52], [2.39, 11.95, 31.98], [-0.43, 13.69, 31.14], [1.96, 13.69, 30.05], [-0.89, 11.95, 29.23], [3.37, 5.01, 28.66], [0.52, 13.7, 27.88], [-3.25, 11.93, 26.79], [0.03, 11.93, 26.07], [-1.93, 13.64, 25.33], [3.84, 8.48, 37.81], [-0.15, 17.16, 36.54], [3.36, 6.74, 35.86], [-4.73, 6.74, 35.34], [4.71, 8.48, 34.4], [-5.16, 8.48, 33.36], [4.29, 6.74, 32.52], [-3.75, 6.74, 31.98], [5.71, 8.48, 31.14], [-4.21, 8.48, 30.02], [-0.87, 15.44, 29.22], [3.38, 8.48, 28.66], [-5.59, 8.46, 27.74], [2.89, 6.75, 26.77], [-0.05, 15.34, 25.9], [4.21, 8.51, 25.36], [-2.3, 3.27, 37.81], [-0.15, 3.27, 36.54], [3.36, 10.22, 35.86], [-4.73, 10.21, 35.34], [-1.43, 3.27, 34.4], [0.98, 3.27, 33.36], [4.29, 10.22, 32.52], [-3.75, 10.21, 31.98], [-0.43, 3.27, 31.14], [1.96, 3.27, 30.06], [-0.87, 1.52, 29.22], [3.38, 11.95, 28.67], [0.51, 3.29, 27.89], [2.89, 10.23, 26.79], [-0.05, 1.62, 26.01], [-1.92, 3.29, 25.31]], "largest_force_eV_per_A": 0.059}, "notes_on_the_results": {"warnings": ["SnF₃'s bare levels, and so the dipole, are those of its partly filled plane, and may be far from a real surface's. So may the line-up, where the crystals hardly bond.", "The joined cell has rearranged, moving an atom of F in SnF₃ by 3.3 Å, and another search could end elsewhere.", "The crystals have begun to react or mix, and the values include that. These atoms have lost at least half of their shortest bonds to their own crystal, and are bonded to the other: 2 F of SnF₃ (from Sn to Nb).", "Alone, the slab of SnF₃ has rearranged, moving an atom of F by 1.6 Å, much as in the joined cell. Its bare levels are that slab's, and the work is measured against it."]}, "run_times": ["structure search with the learned potential PET-MAD and D3 (176 atoms): 621 s on 16 vCPUs (Intel Xeon).", "r²SCAN+rVV10 potentials and edges of a bulk crystal in our DFT code (8 atoms): 5 s on 16 vCPUs (AMD EPYC).", "HSE06 band edges of a bulk crystal in our DFT code (8 atoms): 7 s on 16 vCPUs (AMD EPYC).", "r²SCAN+rVV10 relaxation of a slab in our DFT code, 5 runs (80 to 176 atoms): 64 to 918 s each on 16 vCPUs (AMD EPYC).", "r²SCAN+rVV10 single point of a slab in our DFT code, 2 runs (176 atoms): 254 to 270 s each on 60 vCPUs (AMD EPYC).", "r²SCAN+rVV10 single point of a slab in our DFT code, 3 runs (80 to 96 atoms): 52 to 169 s each on 16 vCPUs (AMD EPYC)."]}